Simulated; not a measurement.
{"formula": "Na2MnGe2S6", "space_group": "Cc", "property": "altermagnetism and spin splitting", "method": {"name": "r²SCAN", "program": "dft", "known_error": "Its classing of a given order agreed with a second analysis for all 137 antiferromagnets in our tests, so it is as sure as the calculated order and structure."}, "notes": ["The remaining notes are on the crystal's structure and ground state.", "r²SCAN can choose the wrong magnetic order, or give one to a crystal that really has none."], "caution": "The crystal's structure or ground state is in some doubt; see the notes after the results.", "values": {"is_altermagnet": false, "largest_spin_moment_within_a_sphere_μB": 4.18, "best_other_order_less_best_altermagnet_meV_per_magnetic_atom": -5.7}, "structure": {"cell": {"a": 7.301, "b": 12.51, "c": 11.58, "beta": 99.36}, "sites": [["Na", "4a", 0, 0.0064, 0], ["Na", "4a", 0.1147, 0.3005, 0.6343], ["Mn", "4a", 0.1729, 0.2476, 0.2906], ["Ge", "4a", 0.0462, 0.3594, 0.0129], ["Ge", "4a", 0.3691, 0.0229, 0.764], ["S", "4a", 0.1089, 0.059, 0.2761], ["S", "4a", 0.1269, 0.4319, 0.8497], ["S", "4a", 0.3033, 0.3364, 0.1356], ["S", "4a", 0.3675, 0.2813, 0.4766], ["S", "4a", 0.3684, 0.1898, 0.8134], ["S", "4a", 0.3942, 0.0022, 0.0733]], "relaxed_in": "r²SCAN", "starting_structure": "a guess, made by putting other elements into another crystal's structure, and relaxing or resizing it with learned potentials"}, "ground_state": {"method": "r²SCAN", "program": "dft", "energy_above_hull_meV_per_atom": 1, "magnetic_order": "antiferromagnetic"}, "notes_on_the_results": {"notes": ["In the calculated order, spins are opposed in all of the Mn–Mn pairs at 6.32 Å and in all at 7.24 Å. The real crystal's pattern can be another.", "It isn't an altermagnet, since a translation takes one spin's atoms to the other's, which makes the two spins' bands the same at every k-point. Of the orders that were searched, the best altermagnet lies 5.7 meV per Mn higher. That compares the best order of each sort on the structure and k-points of the search's rougher runs, and so leaves out what each gains by relaxing.", "The remaining notes are on the crystal's structure and ground state.", "Without a U, the gap in r²SCAN of a compound with moments on an open d shell can be several times too narrow."]}}